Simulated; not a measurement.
{"series": "The Σ11 (332)[1-10] symmetric tilt boundary in diamond crystals", "what_changes": "the crystal", "about": "These values are gathered from the members' own records, and the series may have further members that aren't given here. A pair of members is compared in the methods that have both. The methods disagree on it if two put it in opposite orders, each by more than any stated margin, and it's otherwise too close to tell if one is within that margin. Signs are counted likewise. A percentage is null where the mean size is within the margin. Agreement between methods doesn't show that they're right.", "quantities": [{"quantity": "the boundary's energy, in J/m²", "methods_and_checks": ["DFT at 0 K in the DFT code, on the lowest form that a search with potentials found, but for any that was set aside. r²SCAN relaxed it, and HSE06 and PBEsol are single points, scaled to their own bulk volumes. The parted faces keep the boundary's repeat, with no larger reconstruction, and may keep part of the boundary. A larger repeat or a further search may find a weaker cut. Our energies of semiconductors' boundaries have no lab check, as we found no usable measurement in Si or Ge."], "members": [{"member": "C", "note": "With all its atoms free, the cleaved cell's thin grains or its second boundary changed, and r²SCAN's work of separation was 6.18 J/m². So the half of it around that boundary was held, which can leave the work a few per cent high.", "r²SCAN": 2.37, "HSE06": 2.403, "PBEsol": 2.275}, {"member": "Ge", "note": "The grains are distorted even in their middles (an atom's neighbours lie up to 0.19 Å from their places), so the two boundaries interact. ", "r²SCAN": 0.363, "HSE06": 0.363, "PBEsol": 0.304}, {"member": "Si", "note": "The grains are distorted even in their middles (an atom's neighbours lie up to 0.16 Å from their places), so the two boundaries interact. ", "r²SCAN": 0.437, "HSE06": 0.429, "PBEsol": 0.367}], "agreement": {"margin": 0.02, "all methods": {"on_each_member's_sign": {"agree": 3, "disagree": 0}, "on_each_pair's_order": {"agree": 3, "disagree": 0}}, "HSE06 against r²SCAN": {"on_each_member's_sign": {"agree": 3, "disagree": 0}, "on_each_pair's_order": {"agree": 3, "disagree": 0}, "mean_difference": 0.00833, "mean_absolute_difference_as_percent_of_the_mean_size": 1.3, "mean_absolute_difference_in_changes_between_members_as_percent_of_their_mean_size": 2.0}, "PBEsol against r²SCAN": {"on_each_member's_sign": {"agree": 3, "disagree": 0}, "on_each_pair's_order": {"agree": 3, "disagree": 0}, "mean_difference": -0.0747, "mean_absolute_difference_as_percent_of_the_mean_size": 7.1, "mean_absolute_difference_in_changes_between_members_as_percent_of_their_mean_size": 1.8}}}, {"quantity": "the work of separation, in J/m²", "methods_and_checks": ["DFT at 0 K in the DFT code, on the lowest form that a search with potentials found, but for any that was set aside. r²SCAN relaxed it, and HSE06 and PBEsol are single points, scaled to their own bulk volumes. The parted faces keep the boundary's repeat, with no larger reconstruction, and may keep part of the boundary. A larger repeat or a further search may find a weaker cut. Our energies of semiconductors' boundaries have no lab check, as we found no usable measurement in Si or Ge."], "members": [{"member": "C", "note": "With all its atoms free, the cleaved cell's thin grains or its second boundary changed, and r²SCAN's work of separation was 6.18 J/m². So the half of it around that boundary was held, which can leave the work a few per cent high.", "r²SCAN": 6.45, "HSE06": 7.45, "PBEsol": 7.45}, {"member": "Ge", "note": "The grains are distorted even in their middles (an atom's neighbours lie up to 0.19 Å from their places), so the two boundaries interact. ", "r²SCAN": 2.08, "HSE06": 2.1, "PBEsol": 1.89}, {"member": "Si", "note": "The grains are distorted even in their middles (an atom's neighbours lie up to 0.16 Å from their places), so the two boundaries interact. ", "r²SCAN": 2.91, "HSE06": 2.94, "PBEsol": 2.87}], "agreement": {"margin": 0.04, "all methods": {"on_each_member's_sign": {"agree": 3, "disagree": 0}, "on_each_pair's_order": {"agree": 3, "disagree": 0}}, "HSE06 against r²SCAN": {"on_each_member's_sign": {"agree": 3, "disagree": 0}, "on_each_pair's_order": {"agree": 3, "disagree": 0}, "mean_difference": 0.35, "mean_absolute_difference_as_percent_of_the_mean_size": 9.2, "mean_absolute_difference_in_changes_between_members_as_percent_of_their_mean_size": 22.4}, "PBEsol against r²SCAN": {"on_each_member's_sign": {"agree": 3, "disagree": 0}, "on_each_pair's_order": {"agree": 3, "disagree": 0}, "mean_difference": 0.257, "mean_absolute_difference_as_percent_of_the_mean_size": 10.8, "mean_absolute_difference_in_changes_between_members_as_percent_of_their_mean_size": 27.2}}}, {"quantity": "the excess volume, in Å³/Å²", "methods_and_checks": ["DFT at 0 K in the DFT code, on the lowest form that a search with potentials found, but for any that was set aside. r²SCAN relaxed it, and HSE06 and PBEsol are single points, scaled to their own bulk volumes. The parted faces keep the boundary's repeat, with no larger reconstruction, and may keep part of the boundary. A larger repeat or a further search may find a weaker cut. Our energies of semiconductors' boundaries have no lab check, as we found no usable measurement in Si or Ge."], "members": [{"member": "C", "note": "With all its atoms free, the cleaved cell's thin grains or its second boundary changed, and r²SCAN's work of separation was 6.18 J/m². So the half of it around that boundary was held, which can leave the work a few per cent high.", "r²SCAN": 0.15}, {"member": "Ge", "note": "The grains are distorted even in their middles (an atom's neighbours lie up to 0.19 Å from their places), so the two boundaries interact. ", "r²SCAN": 0.04}, {"member": "Si", "note": "The grains are distorted even in their middles (an atom's neighbours lie up to 0.16 Å from their places), so the two boundaries interact. ", "r²SCAN": 0.03}]}]}